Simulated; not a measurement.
{"material": "amorphous Al₆₆Si₃₄ oxide", "family": "silicate, aluminate and oxynitride glasses", "design": {"Al": 66, "Mg": 0, "Sr": 0, "La": 0, "Y": 0, "Sc": 0, "Ta": 0, "Ti": 0, "nitrogen": 0}, "nominal_atomic_percent": {"Al": 24.72, "Si": 12.73, "O": 62.55}, "method": "One small cell of this glass, which a learned potential quenched from the melt. r²SCAN in the DFT code relaxed the atoms without spin, in a cell whose volume the potential had set, and HSE06 was run on the result. A gap lies between a cell's highest filled and lowest empty levels at Γ, so tail and defect states count. The formation energy is from the elements' crystals and O₂ and N₂ molecules, with no correction. The quench is many orders of magnitude faster than any real melt's, and the glass has no hydrogen or pores, so a deposited film may be denser or lighter. This composition may crystallise or unmix when it is really melted.", "check_against_measurements": "None of these values has been checked against measurements.", "atoms_in_the_cell": {"Al": 20, "O": 52, "Si": 11}, "shows_crystalline_order": false, "formation_energy_ev_per_atom": -3.023, "r2scan_gap_ev": 4.347, "hse06_gap_ev": 5.455, "relaxation": {"converged": true, "steps": 7, "energy_change_ev": -0.121, "largest_force_left_ev_per_angstrom": 0.045}, "structure_from_the_learned_potential": {"cubic_cell_side_angstrom": 10.171, "positions_angstrom": {"Al": [[8.279, 7.416, 5.43], [10.059, 9.417, 3.603], [7.722, 8.514, 8.251], [3.178, 7.251, 7.174], [5.206, 7.375, 4.718], [5.785, 7.11, 2.034], [8.358, 6.149, 9.908], [0.673, 2.146, 5.054], [1.759, 1.017, 7.292], [9.781, 3.294, 0.688], [7.246, 9.283, 3.042], [5.495, 0.464, 7.495], [5.335, 7.48, 8.878], [0.617, 6.942, 1.77], [7.469, 4.243, 1.746], [2.192, 8.05, 4.288], [5.633, 1.787, 2.906], [3.495, 5.077, 3.995], [0.451, 8.578, 6.843], [8.456, 1.96, 3.529]], "O": [[1.181, 3.715, 1.186], [0.225, 1.882, 6.783], [8.54, 4.512, 0.28], [8.811, 2.983, 2.158], [1.381, 6.922, 7.139], [8.044, 2.885, 4.938], [8.365, 3.412, 7.461], [6.991, 5.919, 1.634], [8.843, 8.355, 6.867], [2.454, 2.096, 8.372], [2.221, 1.35, 5.508], [3.575, 7.734, 5.492], [9.248, 9.737, 1.973], [9.917, 2.441, 9.357], [4.311, 3.893, 8.234], [9.934, 1.035, 4.034], [3.616, 3.018, 0.388], [0.837, 8.832, 5.16], [2.004, 6.825, 0.694], [4.657, 6.268, 3.391], [0.65, 4.299, 7.487], [3.157, 9.775, 3.74], [9.694, 6.03, 5.616], [8.569, 9.39, 9.473], [9.339, 6.225, 8.404], [6.189, 4.104, 6.445], [2.289, 1.464, 2.078], [8.517, 8.56, 4.106], [6.211, 3.262, 2.315], [4.262, 0.058, 6.285], [7.05, 7.036, 9.102], [3.459, 7.974, 8.802], [6.637, 7.01, 5.61], [5.763, 8.409, 3.405], [7.108, 8.563, 1.403], [7.122, 0.831, 3.297], [6.021, 9.005, 8.043], [0.678, 3.806, 4.607], [9.368, 7.351, 0.73], [4.816, 0.644, 1.887], [6.753, 1.416, 6.753], [4.9, 1.36, 8.849], [2.937, 9.248, 1.018], [1.397, 9.609, 7.757], [4.735, 7.331, 0.544], [3.791, 4.796, 5.698], [3.148, 3.852, 2.877], [1.107, 8.269, 2.844], [4.698, 6.283, 7.567], [1.95, 6.119, 4.274], [4.593, 1.811, 4.312], [9.997, 5.792, 2.883]], "Si": [[9.849, 3.0, 7.877], [0.147, 5.792, 7.259], [8.611, 8.851, 0.798], [3.839, 2.544, 9.021], [2.562, 3.054, 1.624], [3.658, 0.721, 4.966], [0.469, 5.342, 4.268], [3.156, 7.84, 0.263], [3.31, 0.206, 2.106], [7.279, 2.883, 6.357], [4.791, 4.701, 6.943]]}}, "structure_relaxed_by_dft": {"cubic_cell_side_angstrom": 10.171, "positions_angstrom": {"Al": [[8.286, 7.433, 5.417], [10.057, 9.42, 3.578], [7.731, 8.477, 8.253], [3.163, 7.243, 7.18], [5.214, 7.344, 4.703], [5.815, 7.099, 2.004], [8.283, 6.13, 9.994], [0.66, 2.158, 5.067], [1.804, 1.031, 7.292], [9.777, 3.242, 0.674], [7.228, 9.295, 3.027], [5.487, 0.48, 7.518], [5.332, 7.489, 8.876], [0.618, 6.939, 1.772], [7.456, 4.199, 1.701], [2.19, 8.064, 4.293], [5.632, 1.806, 2.893], [3.494, 5.069, 3.995], [0.453, 8.609, 6.847], [8.455, 1.953, 3.531]], "O": [[1.168, 3.706, 1.174], [0.232, 1.871, 6.795], [8.548, 4.465, 0.251], [8.785, 2.945, 2.133], [1.359, 6.933, 7.17], [8.053, 2.887, 4.933], [8.352, 3.384, 7.473], [7.02, 5.911, 1.515], [8.847, 8.367, 6.851], [2.475, 2.112, 8.382], [2.218, 1.385, 5.491], [3.582, 7.737, 5.5], [9.27, 9.77, 1.948], [9.931, 2.383, 9.349], [4.353, 3.876, 8.238], [9.935, 1.037, 4.04], [3.639, 3.019, 0.409], [0.828, 8.835, 5.157], [2.014, 6.809, 0.699], [4.669, 6.246, 3.375], [0.617, 4.307, 7.527], [3.165, 9.771, 3.751], [9.69, 6.04, 5.631], [8.59, 9.375, 9.452], [9.317, 6.265, 8.45], [6.197, 4.12, 6.405], [2.3, 1.462, 2.068], [8.515, 8.555, 4.074], [6.167, 3.316, 2.347], [4.193, 0.112, 6.348], [7.032, 7.024, 9.094], [3.46, 7.983, 8.806], [6.652, 7.01, 5.592], [5.774, 8.377, 3.387], [7.13, 8.568, 1.398], [7.117, 0.839, 3.29], [6.034, 9.003, 8.03], [0.659, 3.818, 4.602], [9.362, 7.348, 0.753], [4.83, 0.646, 1.878], [6.7, 1.435, 6.717], [4.917, 1.35, 8.893], [2.95, 9.229, 1.046], [1.428, 9.618, 7.75], [4.743, 7.324, 0.53], [3.791, 4.807, 5.701], [3.127, 3.848, 2.881], [1.111, 8.269, 2.841], [4.688, 6.288, 7.567], [1.949, 6.136, 4.27], [4.613, 1.794, 4.314], [9.981, 5.809, 2.903]], "Si": [[9.843, 2.977, 7.889], [0.119, 5.806, 7.308], [8.63, 8.861, 0.788], [3.862, 2.543, 9.047], [2.555, 3.056, 1.614], [3.652, 0.742, 4.978], [0.469, 5.362, 4.286], [3.164, 7.831, 0.274], [3.332, 0.212, 2.111], [7.275, 2.889, 6.35], [4.801, 4.696, 6.945]]}}, "run_times": ["a learned potential's quench at 7 K/ps in LAMMPS, 4 melts to a run, 4 runs (398 to 403 atoms): 3,167 to 3,289 s each on 4 vCPUs (Intel Xeon).", "a learned potential's quench of 6 small cells in LAMMPS (80 atoms): 170 s on 4 vCPUs (Intel Xeon).", "r²SCAN relaxation, 6 runs (80 to 83 atoms): 14 to 35 s each on 16 vCPUs (AMD EPYC).", "r²SCAN single point, 6 runs (80 to 83 atoms): 6 to 9 s each on 16 vCPUs (AMD EPYC, Intel Xeon).", "HSE06 single point, 6 runs (80 to 83 atoms): 12 to 26 s each on 16 vCPUs (AMD EPYC)."]}